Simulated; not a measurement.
{"formula": "YCu3S3", "space_group": "P-31m", "property": "effective masses", "method": {"name": "r²SCAN without spin–orbit coupling or phonons, as the bare bands' conductivity masses, averaged over each edge's carriers at 300 K", "program": "The DFT code and BoltzTraP2 26.3.1", "known_error": "In our tests against HSE06 with spin–orbit coupling, r²SCAN's mean masses were 8% off for the electrons of 12 semiconductors and 13% off for the holes of nine, which were mostly too light."}, "notes": ["A carrier's mass is the harmonic mean over directions.", "The distance to the next band is the least at one k-point, among the states within 0.1 eV of the edge.", "Spin–orbit coupling splits a degenerate valence top, and can make the holes' density-of-states mass lighter.", "The remaining notes are on the crystal's structure and ground state.", "r²SCAN puts Cu's and Ag's filled d levels too high, so such a compound's gap is typically 0.6 to 1.1 eV too narrow, and can close."], "structure": {"cell": {"a": 6.649, "c": 6.37}, "sites": [["Y", "2c", "1/3", "2/3", 0], ["Cu", "6k", 0.3399, 0, 0.3704], ["S", "6k", 0.3308, 0, 0.7475]], "relaxed_in": "r²SCAN", "starting_structure": "a guess, made by putting other elements into another crystal's structure, and relaxing or resizing it with learned potentials"}, "values": {"electron_mass_mₑ": 1.0, "electron_masses_by_direction_mₑ": {"in the ab plane": 0.87, "along c": 1.4}, "electron_density_of_states_mass_mₑ": 2.5, "effective_density_of_conduction_states_at_300_K_per_cm3": 9.8e+19, "conduction_bottom_at": "L", "distance_to_the_next_conduction_band_eV": 0.03, "hole_mass_mₑ": 0.65, "hole_masses_by_direction_mₑ": {"in the ab plane": 0.52, "along c": 1.4}, "hole_density_of_states_mass_mₑ": 1.2, "effective_density_of_valence_states_at_300_K_per_cm3": 3.3e+19, "valence_top_at": "Γ", "distance_to_the_next_valence_band_eV": 0.0}, "ground_state": {"method": "r²SCAN", "program": "dft", "energy_above_hull_meV_per_atom": 0, "magnetic_order": "none"}, "notes_on_the_results": {"notes": ["Two bands meet at the valence top."]}, "run_times": {"this_property": ["r²SCAN single point with band energies (14 atoms, 4×4×4 k-mesh, bands at 44 k-points): 18 s on 4 vCPUs (AMD EPYC).", "r²SCAN single point with band energies, 5 runs (14 atoms, 4×4×4 k-mesh): from 13 s (bands at 130 k-points) to 17 s (bands at 320 k-points) on 16 vCPUs (AMD EPYC), summing to 79 s.", "BoltzTraP2, band interpolation and Boltzmann transport (14 atoms, 6 bands, 658 irreducible k-points): 34 s on 4 vCPUs (AMD EPYC).", "Together these used 25 vCPU-minutes."]}}